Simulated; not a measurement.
{"material": "Imma MgB₇(011) on C2/c Ta₂O₅(100)", "family": "junctions of semiconductors and insulators", "design": {"substrate": "Ta2O5", "film": "MgB7", "fit": 1}, "method": "One abrupt interface between two stoichiometric slabs in vacuum, at 0 K, with the film strained to the substrate. Indices are on the axes of each space group's standard setting. Each crystal was relaxed beforehand in r²SCAN+rVV10 in VASP. The learned potential PET-MAD ranked its faces and endings, and with D3 chose the arrangement, and but for magnetic metals and some other magnets set the film's thinning and inner displacements and each slab's far face, which DFT holds as they are. r²SCAN+rVV10 in our DFT code (PAW, 480 eV, dipole correction) relaxed up to 6 Å on each side of the interface, and the same atoms of each slab alone, for up to three pairs of endings. The values are those of the pair with the highest work of separation less the cost of its two cuts, which is the potential's less what the bare slabs gain in DFT. Band edges are those of the unstrained bulk crystals in HSE06, plus any spin–orbit shift from r²SCAN in VASP, lined up by the atoms' potentials in each slab's middle, and followed to the interface along any field there.", "check_against_measurements": {"summary": "The valence offsets were compared with published measurements on 103 pairs, whatever face was measured, and the conduction offsets on 40, many of them derived from measured gaps. They were 0.91 and 0.93 eV off (root mean square). Half of the valence offsets were within 0.38 eV, but 19 missed by over 1 eV, and the worst by 3.9 eV. Sorted afterwards, those with a face that is said to be made neutral by a partly filled plane, or with a warning of a field, did no better than predicting no change, and those with a gap of over 6 eV were about 1.2 eV off. The work and the dipole are unchecked. About a fifth of the library was added after this comparison: most of its magnets, ordered alloys and semimetals, every crystal of over 24 atoms, and those with Pr, Nd or a noble gas.", "properties": {"valence offset": {"bar": "missed, with a mean error in a change of 0.92 eV, against a bar of 0.35 and 1.76 for predicting no change", "least_change_taken_as_resolved": "0.95 eV"}, "conduction offset": {"bar": "missed, with a mean error in a change of 0.70 eV, against a bar of 0.35 and 1.42 for predicting no change", "least_change_taken_as_resolved": "0.95 eV"}}}, "known_limit": "Our DFT code often warns that a k-mesh, which is shifted off Γ, lacks the crystal's symmetry. For 107 bulk crystals with that warning, the HSE06 gaps were within 0.1 eV of VASP's. Its effect on the slabs is untested.", "warnings": ["This is the B form of Ta₂O₅, which is made under pressure, and not the form of usual films.", "Only those faces of MgB₇ that have small cells were tried, so it may have one of lower energy.", "Nothing tests how far the two crystals would react in time, or whether this interface could be grown. Other faces, endings or oxygen contents can give very different values."], "caution": "Some of these results are doubtful; see the notes after them.", "substrate": {"formula": "Ta2O5", "space_group": "C2/c", "lattice_lengths_A": [12.798, 4.838, 5.511], "face": "(100)", "cells_in_the_ending": 1, "outer_planes_before_relaxing": "O₂, Ta₂ at 0.8 Å, O₂ at 1.2 Å, O₂ at 2.5 Å", "on_the_relaxed_bare_face": "each element's outermost atom lies at a depth of 0.0 Å for O and 0.8 Å for Ta", "hse06_gap_eV": 4.69, "r2scan_rvv10_gap_without_spin_orbit_coupling_eV": 3.68, "spin_orbit_coupling_included": true, "bare_ionisation_energy_eV": 8.89, "bare_electron_affinity_eV": 4.2}, "film": {"formula": "MgB7", "space_group": "Imma", "lattice_lengths_A": [5.954, 10.416, 8.092], "face": "(011)", "cells_in_the_ending": 1, "outer_planes_before_relaxing": "MgB₅, B₄ at 1.1 Å, B at 1.3 Å, B at 2.0 Å", "on_the_relaxed_bare_face": "each element's outermost atom lies at a depth of 0.0 Å for B and 0.1 Å for Mg", "note": "The lattice lengths are the unstrained crystal's, and the bare levels the strained film's.", "hse06_gap_eV": 2.15, "r2scan_rvv10_gap_without_spin_orbit_coupling_eV": 1.67, "spin_orbit_coupling_included": false, "bare_ionisation_energy_eV": 5.83, "bare_electron_affinity_eV": 3.68}, "fit": "2 cells of MgB₇(011) on 3 of Ta₂O₅(100), with [11-1] along [011], in 80.0 Å² and 318 atoms; the film is strained by +1.6% and +0.2% in the plane and −0.3% along its normal", "values": {"valence_offset_eV": 3.37, "conduction_offset_eV": 0.84, "work_of_separation_J_per_m2": 1.61, "shortest_distance_across_A": 1.47, "interface_dipole_eV": 0.31, "alignment": "staggered (type II), with the lower conduction edge in Ta₂O₅ and the higher valence edge in MgB₇"}, "standard_errors": {}, "definitions": {"valence_offset_eV": "The film's valence edge less the substrate's.", "conduction_offset_eV": "The film's conduction edge less the substrate's.", "work_of_separation_J_per_m2": "The energy to part the interface into two relaxed slabs, with the film still strained.", "shortest_distance_across_A": "The shortest distance between an atom of the substrate and one of the film.", "interface_dipole_eV": "How far joining raises the film's levels against the substrate's, from where a common vacuum level puts them."}, "search": ["the learned potential PET-MAD, with D3's dispersion, relaxed 32 placings, and has a work of separation of 1.76 J/m² for this one", "Ta₂O₅ ends, before relaxing and in one cell of its face, in O₂, Ta₂ at 0.8 Å, O₂ at 1.2 Å, O₂ at 2.5 Å", "MgB₇ ends, before relaxing and in one cell of its face, in MgB₅, B₄ at 1.1 Å, B at 1.3 Å, B at 2.0 Å"], "other_endings": [], "bonding": "shortest distance across 1.47 Å (B–O, the film's atom first); contacts within 1.17 times their covalent radii and 0.7 Å of both atoms' shortest: B–O 6.3 per nm² at 1.47–1.62 Å, Mg–O 5.0 per nm² at 1.97–2.22 Å, B–Ta 7.5 per nm² at 2.15–2.76 Å", "structure": {"cell_A": [[4.838, 5.511, 0.0], [-9.676, 5.511, 0.0], [0.0, 0.0, 50.4]], "symbols": "O O Ta Ta O O O O O O Ta Ta O O O O Ta Ta O O O O O O Ta Ta O O O O Ta Ta O O O O O O Ta Ta O O O O Ta Ta O O O O O O Ta Ta O O O O Ta Ta O O O O O O Ta Ta O O O O Ta Ta O O O O O O Ta Ta O O O O Ta Ta O O O O O O Ta Ta O O O O Ta Ta O O O O O O Ta Ta O O O O Ta Ta O O O O O O Ta Ta O O B B Mg B B B B B B B B B B B B Mg Mg B B B B B B B B B B B B Mg B B B B Mg B B B B B B B B B B B B Mg Mg B B B B B B B B B B B B Mg B B B B Mg B B B B B B B B B B B B Mg Mg B B B B B B B B B B B B Mg B B B B Mg B B B B B B B B B B B B Mg Mg B B B B B B B B B B B B Mg B B B B Mg B B B B B B B B B B B B Mg Mg B B B B B B B B B B B B Mg B B B B Mg B B B B B B B B B B B B Mg Mg B B B B B B B B B B B B Mg B B", "substrate_atoms": 126, "positions_from_the_learned_potential_A": [[-4.7, 10.65, 6.86], [-0.15, 7.9, 6.86], [-3.76, 9.16, 7.66], [-1.08, 6.4, 7.66], [-2.57, 7.63, 7.67], [-7.12, 4.88, 7.67], [-0.5, 6.5, 9.46], [-4.35, 9.25, 9.46], [-2.14, 8.37, 10.8], [-2.7, 5.62, 10.8], [-1.19, 6.85, 11.19], [-3.64, 9.61, 11.19], [-5.19, 5.05, 12.01], [-4.49, 7.8, 12.01], [-2.07, 6.73, 13.11], [-2.77, 9.49, 13.11], [-6.07, 4.94, 13.93], [-3.61, 7.7, 13.93], [-5.11, 3.41, 14.31], [-4.56, 6.17, 14.31], [-2.88, 8.06, 15.66], [-6.8, 5.3, 15.66], [-4.56, 9.95, 17.0], [-0.27, 7.19, 17.0], [-3.61, 8.42, 17.39], [-1.23, 5.66, 17.39], [-2.77, 6.63, 18.21], [-2.07, 9.39, 18.21], [-4.49, 8.31, 19.32], [-0.33, 5.53, 19.36], [-3.66, 6.49, 20.14], [-6.06, 3.72, 20.01], [-7.51, 5.0, 20.53], [-2.14, 7.74, 20.51], [-5.18, 4.06, 21.75], [-4.32, 6.9, 21.88], [-2.1, 5.93, 23.31], [-2.69, 8.74, 23.26], [-6.02, 4.37, 23.33], [-3.55, 7.05, 23.66], [-0.31, 8.25, 24.46], [4.71, 5.4, 24.87], [0.14, 5.14, 6.86], [-4.99, 7.9, 6.86], [1.07, 3.65, 7.66], [-5.92, 6.4, 7.66], [-7.41, 7.63, 7.67], [2.56, 4.88, 7.67], [-5.33, 6.5, 9.46], [0.49, 3.74, 9.46], [-6.98, 8.37, 10.8], [-7.54, 5.62, 10.8], [-6.03, 6.85, 11.19], [1.2, 4.09, 11.19], [-5.19, 10.56, 12.01], [0.35, 2.29, 12.01], [-6.91, 6.73, 13.11], [2.07, 3.98, 13.11], [3.61, 4.94, 13.93], [1.23, 2.19, 13.93], [-5.11, 8.93, 14.31], [0.27, 0.66, 14.31], [1.96, 2.55, 15.66], [2.88, 5.3, 15.66], [0.27, 4.44, 17.0], [-5.11, 7.19, 17.0], [1.23, 2.91, 17.39], [-6.07, 5.66, 17.39], [-7.6, 6.63, 18.21], [2.77, 3.88, 18.21], [0.35, 2.8, 19.39], [-5.19, 5.56, 19.32], [-8.51, 6.51, 20.15], [-6.06, 9.23, 20.03], [2.16, 4.98, 20.56], [-6.98, 7.74, 20.57], [-5.17, 9.71, 21.75], [0.48, 1.31, 21.96], [-6.95, 5.98, 23.1], [2.12, 3.44, 23.2], [3.77, 4.36, 23.4], [1.43, 1.76, 23.56], [-5.22, 8.28, 24.22], [0.32, 5.72, 24.43], [-4.7, 5.14, 6.86], [-0.15, 2.39, 6.86], [-3.76, 3.65, 7.66], [-1.08, 0.89, 7.66], [-2.57, 2.12, 7.67], [-2.28, 4.88, 7.67], [-0.5, 0.99, 9.46], [-4.35, 3.74, 9.46], [-2.14, 2.86, 10.8], [2.14, 5.62, 10.8], [-1.19, 1.34, 11.19], [-3.64, 4.09, 11.19], [-0.35, 5.05, 12.01], [0.35, 7.8, 12.01], [-2.07, 1.22, 13.11], [-2.77, 3.98, 13.11], [-1.23, 4.94, 13.93], [-3.61, 2.19, 13.93], [-0.27, 3.41, 14.31], [0.27, 6.17, 14.31], [-2.88, 2.55, 15.66], [-1.96, 5.3, 15.66], [-4.56, 4.44, 17.0], [-0.27, 1.68, 17.0], [-3.61, 2.91, 17.39], [3.61, 5.66, 17.39], [2.07, 6.63, 18.21], [-2.07, 3.88, 18.21], [-4.49, 2.78, 19.31], [4.49, 5.57, 19.33], [1.24, 6.49, 20.02], [-1.18, 3.78, 20.24], [-2.7, 4.98, 20.55], [-2.15, 2.24, 20.59], [-0.6, 4.08, 22.04], [0.43, 6.93, 21.78], [2.72, 6.04, 23.35], [-2.73, 3.22, 23.86], [-1.15, 4.35, 23.93], [1.2, 7.1, 23.42], [-0.16, 2.6, 24.48], [-4.63, 5.38, 24.23], [-8.44, 5.99, 43.53], [0.56, 2.05, 43.54], [3.64, 5.95, 43.4], [1.94, 3.26, 43.5], [-6.57, 6.24, 43.5], [-6.22, 7.92, 43.26], [-5.83, 4.8, 42.96], [-7.69, 7.26, 42.63], [-3.11, 8.36, 42.58], [-3.84, 10.04, 42.58], [-4.89, 8.56, 42.35], [-7.15, 4.2, 41.75], [-3.9, 7.39, 41.3], [-5.08, 10.07, 41.31], [3.26, 5.65, 41.18], [2.36, 3.61, 41.21], [-6.09, 6.31, 41.2], [-8.14, 7.06, 40.87], [-8.34, 5.29, 40.91], [0.11, 2.58, 40.91], [-5.15, 8.43, 40.51], [-2.55, 9.6, 39.92], [-4.34, 9.81, 39.65], [-3.59, 8.11, 39.65], [2.63, 5.37, 39.58], [-6.59, 7.78, 39.6], [-6.16, 4.67, 38.84], [2.67, 3.77, 38.72], [-5.77, 6.47, 38.72], [1.16, 1.4, 38.66], [-1.53, 1.18, 38.58], [4.06, 4.98, 38.57], [1.61, 3.89, 37.3], [-6.4, 5.6, 37.31], [-3.51, 9.21, 37.22], [-5.0, 6.82, 37.15], [3.44, 4.11, 37.15], [3.82, 5.91, 37.03], [-5.45, 8.28, 36.3], [2.28, 5.21, 36.28], [-7.64, 6.28, 36.21], [1.27, 2.48, 36.2], [0.25, 0.99, 35.98], [-6.86, 7.66, 35.35], [-8.48, 5.3, 34.97], [0.01, 2.49, 34.96], [-3.83, 9.04, 34.92], [-4.65, 7.01, 34.75], [-5.86, 9.76, 34.75], [1.78, 4.98, 34.58], [1.59, 3.21, 34.53], [-6.9, 6.01, 34.54], [-0.03, 0.84, 34.16], [-7.14, 7.52, 33.53], [0.76, 2.22, 33.3], [-8.16, 6.02, 33.3], [-4.33, 8.81, 33.22], [3.4, 5.73, 33.2], [-5.87, 8.11, 32.47], [-4.3, 7.2, 32.35], [-5.48, 9.91, 32.35], [-5.81, 4.84, 32.28], [-3.66, 10.13, 32.21], [-2.91, 8.42, 32.2], [-5.36, 7.33, 30.92], [-6.11, 9.03, 30.93], [-8.06, 7.13, 30.84], [-4.72, 10.25, 30.78], [-3.53, 7.55, 30.78], [-3.15, 9.35, 30.66], [-0.31, 0.72, 29.91], [-4.68, 8.65, 29.92], [2.31, 4.2, 29.86], [-5.72, 5.91, 29.87], [-6.74, 4.42, 29.61], [3.09, 5.57, 28.99], [1.46, 3.2, 28.65], [-7.02, 5.93, 28.63], [1.21, 1.43, 28.62], [-4.42, 10.41, 28.31], [-0.82, 2.17, 28.37], [-5.24, 8.4, 28.28], [-5.43, 6.66, 28.24], [3.06, 3.92, 28.22], [-7.03, 4.31, 27.8], [2.83, 5.41, 27.14], [-6.26, 5.7, 26.99], [1.81, 3.93, 26.99], [0.75, 1.21, 26.87], [-3.49, 9.18, 26.69], [-0.72, 0.55, 26.17], [-8.71, 5.18, 25.93], [-0.36, 2.34, 25.96], [-5.54, 7.85, 26.1], [1.61, 2.46, 26.16], [-7.49, 6.45, 25.88], [-1.18, 5.99, 43.53], [-1.86, 7.57, 43.54], [-3.62, 5.95, 43.4], [-5.32, 3.26, 43.5], [0.69, 6.24, 43.5], [-3.8, 2.41, 43.26], [1.43, 4.8, 42.96], [-0.43, 7.26, 42.63], [-0.69, 2.85, 42.58], [-1.43, 4.52, 42.58], [-2.47, 3.05, 42.35], [0.11, 4.2, 41.75], [-1.48, 1.88, 41.3], [-2.66, 4.56, 41.31], [-3.99, 5.65, 41.18], [-4.89, 3.61, 41.21], [1.16, 6.31, 41.2], [-0.88, 7.06, 40.87], [-1.09, 5.29, 40.91], [-2.31, 8.09, 40.91], [-2.73, 2.92, 40.51], [-0.13, 4.09, 39.92], [-1.92, 4.3, 39.65], [-1.18, 2.6, 39.65], [-4.62, 5.37, 39.58], [0.66, 7.78, 39.6], [1.1, 4.67, 38.84], [-4.59, 3.77, 38.72], [1.49, 6.47, 38.72], [-1.26, 6.91, 38.66], [-3.95, 6.69, 38.58], [-3.19, 4.98, 38.57], [-5.64, 3.89, 37.3], [0.86, 5.6, 37.31], [-1.09, 3.7, 37.22], [2.25, 6.82, 37.15], [-3.82, 4.11, 37.15], [-3.43, 5.91, 37.03], [-3.03, 2.77, 36.3], [-4.97, 5.21, 36.28], [-0.39, 6.28, 36.21], [-1.15, 8.0, 36.2], [-2.17, 6.5, 35.98], [0.4, 7.66, 35.35], [-1.23, 5.3, 34.97], [-2.41, 8.0, 34.96], [-1.41, 3.53, 34.92], [-2.23, 1.5, 34.75], [-3.44, 4.25, 34.75], [-5.48, 4.98, 34.58], [-0.82, 8.72, 34.53], [0.36, 6.01, 34.54], [-2.45, 6.36, 34.16], [0.12, 7.52, 33.53], [-1.66, 7.73, 33.3], [-0.91, 6.02, 33.3], [-1.91, 3.29, 33.22], [-3.86, 5.73, 33.2], [-3.45, 2.6, 32.47], [-1.89, 1.69, 32.35], [-3.07, 4.39, 32.35], [1.44, 4.84, 32.28], [-1.25, 4.62, 32.21], [-0.49, 2.9, 32.2], [-2.94, 1.82, 30.92], [-3.69, 3.52, 30.93], [-0.81, 7.13, 30.84], [-2.3, 4.74, 30.78], [-1.11, 2.04, 30.78], [-0.73, 3.84, 30.66], [-2.74, 6.23, 29.92], [-2.28, 3.14, 29.91], [-4.96, 4.21, 29.85], [1.56, 5.91, 29.84], [0.53, 4.41, 29.64], [-4.17, 5.59, 29.02], [-0.95, 8.74, 28.6], [0.3, 5.9, 28.6], [-1.09, 6.97, 28.53], [-1.96, 4.93, 28.37], [-3.15, 7.69, 28.31], [-2.84, 2.89, 28.15], [1.85, 6.62, 28.14], [-4.22, 3.95, 28.18], [0.26, 4.26, 27.83], [-4.47, 5.51, 27.22], [1.05, 5.55, 26.99], [-5.54, 4.02, 26.97], [-1.54, 6.73, 26.74], [-1.23, 3.61, 26.79], [-3.15, 6.14, 26.25], [-1.75, 5.12, 26.02], [-2.81, 7.74, 25.95], [-3.73, 4.0, 25.51], [-1.08, 8.23, 25.8], [-0.17, 5.83, 25.85]], "relaxed_positions_A": [[-4.7, 10.65, 6.86], [-0.15, 7.9, 6.86], [-3.76, 9.16, 7.66], [-1.08, 6.4, 7.66], [-2.57, 7.63, 7.67], [-7.12, 4.88, 7.67], [-0.5, 6.5, 9.46], [-4.35, 9.25, 9.46], [-2.14, 8.37, 10.8], [-2.7, 5.62, 10.8], [-1.19, 6.85, 11.19], [-3.64, 9.61, 11.19], [-5.19, 5.05, 12.01], [-4.49, 7.8, 12.01], [-2.07, 6.73, 13.11], [-2.77, 9.49, 13.11], [-6.07, 4.94, 13.93], [-3.61, 7.7, 13.93], [-5.11, 3.41, 14.31], [-4.56, 6.17, 14.31], [-2.88, 8.06, 15.66], [-6.8, 5.3, 15.66], [-4.56, 9.95, 17.0], [-0.27, 7.19, 17.0], [-3.61, 8.42, 17.39], [-1.23, 5.66, 17.39], [-2.77, 6.63, 18.21], [-2.07, 9.39, 18.21], [-4.5, 8.32, 19.3], [-0.32, 5.55, 19.35], [-3.66, 6.51, 20.16], [-6.05, 3.75, 20.05], [-7.51, 5.02, 20.5], [-2.14, 7.76, 20.49], [-5.19, 4.08, 21.78], [-4.33, 6.9, 21.86], [-2.07, 5.92, 23.32], [-2.69, 8.73, 23.23], [-6.02, 4.37, 23.4], [-3.51, 7.01, 23.67], [-0.32, 8.3, 24.48], [4.66, 5.42, 24.84], [0.14, 5.14, 6.86], [-4.99, 7.9, 6.86], [1.07, 3.65, 7.66], [-5.92, 6.4, 7.66], [-7.41, 7.63, 7.67], [2.56, 4.88, 7.67], [-5.33, 6.5, 9.46], [0.49, 3.74, 9.46], [-6.98, 8.37, 10.8], [-7.54, 5.62, 10.8], [-6.03, 6.85, 11.19], [1.2, 4.09, 11.19], [-5.19, 10.56, 12.01], [0.35, 2.29, 12.01], [-6.91, 6.73, 13.11], [2.07, 3.98, 13.11], [3.61, 4.94, 13.93], [1.23, 2.19, 13.93], [-5.11, 8.93, 14.31], [0.27, 0.66, 14.31], [1.96, 2.55, 15.66], [2.88, 5.3, 15.66], [0.27, 4.44, 17.0], [-5.11, 7.19, 17.0], [1.23, 2.91, 17.39], [-6.07, 5.66, 17.39], [-7.6, 6.63, 18.21], [2.77, 3.88, 18.21], [0.37, 2.8, 19.37], [-5.18, 5.56, 19.3], [-8.53, 6.53, 20.16], [-6.05, 9.25, 20.06], [2.16, 5.0, 20.54], [-6.98, 7.75, 20.55], [-5.18, 9.68, 21.76], [0.49, 1.27, 21.94], [-6.96, 5.96, 23.09], [2.12, 3.37, 23.23], [3.76, 4.31, 23.44], [1.4, 1.7, 23.61], [-5.2, 8.26, 24.25], [0.29, 5.87, 24.49], [-4.7, 5.14, 6.86], [-0.15, 2.39, 6.86], [-3.76, 3.65, 7.66], [-1.08, 0.89, 7.66], [-2.57, 2.12, 7.67], [-2.28, 4.88, 7.67], [-0.5, 0.99, 9.46], [-4.35, 3.74, 9.46], [-2.14, 2.86, 10.8], [2.14, 5.62, 10.8], [-1.19, 1.34, 11.19], [-3.64, 4.09, 11.19], [-0.35, 5.05, 12.01], [0.35, 7.8, 12.01], [-2.07, 1.22, 13.11], [-2.77, 3.98, 13.11], [-1.23, 4.94, 13.93], [-3.61, 2.19, 13.93], [-0.27, 3.41, 14.31], [0.27, 6.17, 14.31], [-2.88, 2.55, 15.66], [-1.96, 5.3, 15.66], [-4.56, 4.44, 17.0], [-0.27, 1.68, 17.0], [-3.61, 2.91, 17.39], [3.61, 5.66, 17.39], [2.07, 6.63, 18.21], [-2.07, 3.88, 18.21], [-4.49, 2.8, 19.29], [4.48, 5.57, 19.3], [1.26, 6.54, 20.07], [-1.13, 3.83, 20.33], [-2.69, 5.0, 20.55], [-2.14, 2.26, 20.59], [-0.56, 4.09, 22.05], [0.42, 6.96, 21.77], [2.68, 5.97, 23.29], [-2.71, 3.21, 23.94], [-1.14, 4.37, 24.2], [1.24, 7.11, 23.41], [-0.11, 2.6, 24.52], [-4.6, 5.4, 24.25], [-8.51, 6.01, 43.58], [0.49, 2.07, 43.59], [3.57, 5.97, 43.45], [1.87, 3.28, 43.55], [-6.64, 6.26, 43.55], [-6.29, 7.94, 43.31], [-5.9, 4.82, 43.01], [-7.76, 7.28, 42.68], [-3.18, 8.37, 42.63], [-3.92, 10.05, 42.63], [-4.96, 8.57, 42.4], [-7.22, 4.22, 41.8], [-3.97, 7.41, 41.35], [-5.15, 10.08, 41.36], [3.19, 5.66, 41.23], [2.29, 3.62, 41.26], [-6.16, 6.33, 41.25], [-8.21, 7.08, 40.92], [-8.42, 5.3, 40.96], [0.04, 2.6, 40.96], [-5.22, 8.45, 40.55], [-2.62, 9.62, 39.97], [-4.41, 9.82, 39.7], [-3.66, 8.13, 39.7], [2.56, 5.38, 39.63], [-6.66, 7.79, 39.65], [-6.23, 4.69, 38.89], [2.6, 3.78, 38.77], [-5.84, 6.49, 38.77], [1.09, 1.42, 38.71], [-1.6, 1.2, 38.63], [3.99, 5.0, 38.62], [1.54, 3.91, 37.35], [-6.47, 5.62, 37.36], [-3.58, 9.23, 37.27], [-5.07, 6.83, 37.2], [3.37, 4.13, 37.2], [3.75, 5.93, 37.08], [-5.52, 8.3, 36.35], [2.21, 5.23, 36.33], [-7.71, 6.3, 36.26], [1.2, 2.5, 36.25], [0.18, 1.01, 36.02], [-6.93, 7.67, 35.4], [-8.55, 5.31, 35.02], [-0.06, 2.51, 35.01], [-3.9, 9.05, 34.97], [-4.72, 7.03, 34.8], [-5.93, 9.78, 34.8], [1.71, 5.0, 34.63], [1.52, 3.23, 34.58], [-6.97, 6.03, 34.59], [-0.1, 0.86, 34.21], [-7.21, 7.54, 33.58], [0.69, 2.24, 33.35], [-8.23, 6.04, 33.35], [-4.4, 8.82, 33.27], [3.33, 5.75, 33.25], [-5.94, 8.12, 32.52], [-4.37, 7.22, 32.4], [-5.55, 9.92, 32.4], [-5.88, 4.85, 32.33], [-3.74, 10.14, 32.26], [-2.98, 8.43, 32.25], [-5.43, 7.34, 30.97], [-6.18, 9.05, 30.98], [-8.13, 7.15, 30.89], [-4.79, 10.27, 30.83], [-3.6, 7.56, 30.83], [-3.22, 9.36, 30.71], [-0.4, 0.72, 29.97], [-4.74, 8.67, 29.97], [2.24, 4.22, 29.91], [-5.78, 5.93, 29.9], [-6.81, 4.43, 29.65], [3.03, 5.6, 29.03], [1.4, 3.22, 28.69], [-7.07, 5.95, 28.65], [1.18, 1.46, 28.62], [-4.51, 10.45, 28.32], [-0.85, 2.19, 28.43], [-5.33, 8.41, 28.34], [-5.49, 6.67, 28.27], [2.99, 3.95, 28.26], [-7.08, 4.34, 27.81], [2.76, 5.43, 27.19], [-6.31, 5.71, 27.0], [1.73, 3.98, 27.05], [0.71, 1.24, 26.86], [-3.53, 9.23, 26.71], [-0.83, 0.6, 26.15], [-8.78, 5.21, 25.94], [-0.47, 2.31, 25.97], [-5.47, 7.85, 26.15], [1.58, 2.51, 26.24], [-7.52, 6.49, 25.87], [-1.25, 6.01, 43.58], [-1.93, 7.58, 43.59], [-3.69, 5.97, 43.45], [-5.39, 3.28, 43.55], [0.62, 6.26, 43.55], [-3.87, 2.43, 43.31], [1.36, 4.82, 43.01], [-0.5, 7.28, 42.68], [-0.76, 2.86, 42.63], [-1.5, 4.54, 42.63], [-2.54, 3.06, 42.4], [0.04, 4.22, 41.8], [-1.55, 1.9, 41.35], [-2.73, 4.57, 41.36], [-4.07, 5.66, 41.23], [-4.96, 3.62, 41.26], [1.09, 6.33, 41.25], [-0.95, 7.08, 40.92], [-1.16, 5.3, 40.96], [-2.38, 8.11, 40.96], [-2.8, 2.94, 40.55], [-0.2, 4.11, 39.97], [-2.0, 4.31, 39.7], [-1.25, 2.62, 39.7], [-4.69, 5.38, 39.63], [0.59, 7.79, 39.65], [1.03, 4.69, 38.89], [-4.66, 3.78, 38.77], [1.42, 6.49, 38.77], [-1.33, 6.93, 38.71], [-4.02, 6.71, 38.63], [-3.26, 5.0, 38.62], [-5.71, 3.91, 37.35], [0.79, 5.62, 37.36], [-1.16, 3.71, 37.27], [2.18, 6.83, 37.2], [-3.89, 4.13, 37.2], [-3.5, 5.93, 37.08], [-3.1, 2.79, 36.35], [-5.05, 5.23, 36.33], [-0.46, 6.3, 36.26], [-1.22, 8.01, 36.25], [-2.24, 6.52, 36.02], [0.33, 7.67, 35.4], [-1.3, 5.31, 35.02], [-2.48, 8.02, 35.01], [-1.48, 3.54, 34.97], [-2.3, 1.51, 34.8], [-3.51, 4.27, 34.8], [-5.55, 5.0, 34.63], [-0.89, 8.74, 34.58], [0.29, 6.03, 34.59], [-2.52, 6.37, 34.21], [0.05, 7.54, 33.58], [-1.73, 7.75, 33.35], [-0.98, 6.04, 33.35], [-1.98, 3.31, 33.27], [-3.93, 5.75, 33.25], [-3.52, 2.61, 32.52], [-1.96, 1.71, 32.4], [-3.14, 4.41, 32.4], [1.37, 4.85, 32.33], [-1.32, 4.63, 32.26], [-0.56, 2.92, 32.25], [-3.01, 1.83, 30.97], [-3.76, 3.54, 30.98], [-0.88, 7.15, 30.89], [-2.37, 4.76, 30.83], [-1.19, 2.05, 30.83], [-0.8, 3.85, 30.71], [-2.85, 6.24, 29.97], [-2.35, 3.16, 29.95], [-5.02, 4.23, 29.88], [1.5, 5.94, 29.89], [0.46, 4.44, 29.68], [-4.23, 5.61, 29.04], [-1.0, 8.77, 28.63], [0.23, 5.94, 28.66], [-1.14, 7.01, 28.55], [-1.99, 4.95, 28.46], [-3.22, 7.73, 28.37], [-2.87, 2.92, 28.17], [1.8, 6.66, 28.19], [-4.27, 3.96, 28.21], [0.19, 4.29, 27.87], [-4.52, 5.52, 27.25], [0.98, 5.59, 27.04], [-5.58, 4.03, 27.0], [-1.57, 6.79, 26.8], [-1.29, 3.64, 26.84], [-3.17, 6.2, 26.27], [-1.75, 5.17, 26.1], [-2.82, 7.8, 25.96], [-3.7, 3.92, 25.63], [-1.07, 8.22, 25.8], [-0.17, 5.98, 25.89]], "largest_force_eV_per_A": 0.028}, "notes_on_the_results": {"warnings": ["Alone, the slab of MgB₇ has states deep in its gap, as a face that isn't fully reconstructed does. Its bare levels, the dipole and the work may therefore be far from a real surface's, and so may the line-up where the crystals hardly bond.", "The joined cell has next to no gap in r²SCAN, so the offsets depend on how the states there are filled.", "The joined cell has rearranged, moving an atom of Mg in MgB₇ by 1.3 Å, and another search could end elsewhere.", "The crystals have begun to react or mix, and the values include that. These atoms have lost at least half of their shortest bonds to their own crystal, and are bonded to the other: 1 O of Ta₂O₅ (from Ta to B)."]}, "run_times": ["structure search with the learned potential PET-MAD and D3 (318 atoms): 870 s on 16 vCPUs (AMD EPYC).", "r²SCAN+rVV10 potentials and edges of a bulk crystal in our DFT code, 2 runs (14 to 32 atoms): 9 to 11 s each on 16 vCPUs (Intel Xeon).", "HSE06 band edges of a bulk crystal in our DFT code, 2 runs (14 to 32 atoms): 10 to 22 s each on 16 vCPUs (AMD EPYC, Intel Xeon).", "r²SCAN+rVV10 relaxation of a slab in our DFT code, 3 runs (126 to 318 atoms): 87 to 1,378 s each on 16 vCPUs (Intel Xeon).", "r²SCAN+rVV10 single point of a slab in our DFT code, 3 runs (126 to 318 atoms): 49 to 334 s each on 16 vCPUs (AMD EPYC, Intel Xeon)."]}